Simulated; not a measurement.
{"formula": "AgPt2S4", "space_group": "P2/m", "property": "Seebeck coefficient against doping and temperature", "of": {"carriers": "electrons"}, "method": {"name": "Boltzmann equation at a constant relaxation time, on HSE06's bands with spin–orbit coupling, as our own script fitted them to its levels and r²SCAN's", "program": "The DFT code and BoltzTraP2 26.3.1", "known_error": "In our tests on 16 doped crystals with gaps under 1 eV in r²SCAN, it missed 66 measured coefficients by 20 μV/K in the median, and nine in ten by under 70."}, "notes": ["BoltzTraP2 interpolated the bands from 348 k-points that symmetry leaves distinct, and misses further points near the edges by about 2 meV.", "Each mass is that of one parabolic band with as many electrons and the same conductivity or Seebeck coefficient.", "The values without an axis are for grains of all orientations side by side. In so low a symmetry the axes are the conductivity's principal ones, which are found anew at each doping and temperature.", "While one sign of carrier conducts, the coefficient depends on how the relaxation time changes with energy, and not on its length. The second set of values has scattering in proportion to the density of states, which in doped crystals missed measurements by more, nearly always falling short, and sometimes had the wrong sign.", "The highest power factor is sought among the dopings of 10¹⁷ to 10²¹ per cm³ that give the coefficient the carriers' own sign, and leave the Fermi level within 0.5 eV of the gap.", "Doping only moves the Fermi level in the static crystal's bands, which is crude at 10²¹ per cm³. Phonon drag and polarons are left out, and whether the crystal can be so doped or so heated isn't calculated.", "The remaining notes are on the crystal's structure and ground state.", "r²SCAN puts Cu's and Ag's filled d levels too high, so such a compound's gap is typically 0.6 to 1.1 eV too narrow, and can close."], "caution": "Some of these results are doubtful; see the notes after them.", "values": {"net_doping_per_cm3": [1e+18, 1e+19, 1e+20, 1e+21], "seebeck_coefficient_microvolt_per_K": {"300 K": [-449, -258, -104, -37], "600 K": [-557, -361, -181, -70], "900 K": [-618, -428, -240, -100]}, "seebeck_coefficient_with_scattering_by_density_of_states_microvolt_per_K": {"300 K": [-372, -187, -59, -2], "600 K": [-478, -284, -111, -2], "900 K": [-534, -342, -156, -16]}, "seebeck_coefficient_by_axis_microvolt_per_K": {"best conducting": {"300 K": [-453, -262, -108, -43], "600 K": [-565, -369, -189, -75], "900 K": [-630, -437, -249, -103]}, "second": {"300 K": [-444, -254, -104, -35], "600 K": [-556, -360, -181, -67], "900 K": [-620, -427, -239, -98]}, "third": {"300 K": [-450, -259, -98, -27], "600 K": [-546, -349, -165, -62], "900 K": [-588, -410, -221, -95]}}, "conductivity_over_relaxation_time_1e18_per_ohm_m_s": {"300 K": [0.077, 0.76, 7.0, 45], "600 K": [0.068, 0.67, 6.3, 43], "900 K": [0.059, 0.58, 5.5, 39]}, "conductivity_over_relaxation_time_by_axis_1e18_per_ohm_m_s": {"best conducting": {"300 K": [0.089, 0.88, 8.4, 65], "600 K": [0.082, 0.82, 7.8, 60], "900 K": [0.074, 0.73, 7.0, 54]}, "second": {"300 K": [0.089, 0.87, 7.7, 51], "600 K": [0.076, 0.76, 7.1, 48], "900 K": [0.066, 0.64, 6.1, 43]}, "third": {"300 K": [0.052, 0.52, 4.8, 20], "600 K": [0.045, 0.44, 4.0, 20], "900 K": [0.036, 0.35, 3.2, 19]}}, "undoped_seebeck_coefficient_microvolt_per_K": {"600 K": -407, "900 K": -343}, "undoped_seebeck_coefficient_with_scattering_by_density_of_states_microvolt_per_K": {"600 K": -524, "900 K": -378}, "undoped_seebeck_coefficient_by_axis_microvolt_per_K": {"best conducting": {"600 K": -213, "900 K": -453}, "second": {"600 K": -330, "900 K": -537}, "third": {"600 K": -710, "900 K": -11}}, "undoped_conductivity_over_relaxation_time_1e18_per_ohm_m_s": {"600 K": 0.00012, "900 K": 0.0082}, "undoped_conductivity_over_relaxation_time_by_axis_1e18_per_ohm_m_s": {"best conducting": {"600 K": 0.00013, "900 K": 0.009}, "second": {"600 K": 0.00011, "900 K": 0.0079}, "third": {"600 K": 0.00011, "900 K": 0.0076}}, "undoped_carriers_of_each_sign_per_cm3": {"600 K": 1200000000000000.0, "900 K": 1e+17}, "fermi_level_above_the_conduction_band_bottom_eV": {"300 K": [-0.07, 0.0, 0.1, 0.33], "600 K": [-0.2, -0.08, 0.07, 0.32], "900 K": [-0.36, -0.18, 0.01, 0.29]}, "conductivity_mass_in_electron_masses": {"300 K": [0.37, 0.37, 0.41, 0.62], "600 K": [0.42, 0.42, 0.45, 0.66], "900 K": [0.49, 0.49, 0.52, 0.73]}, "seebeck_mass_in_electron_masses": {"300 K": [0.71, 0.73, 0.81, 1.3], "600 K": [0.82, 0.83, 0.88, 1.2], "900 K": [0.93, 0.93, 0.97, 1.2]}, "highest_power_factor_over_relaxation_time_1e10_W_per_m_K2_s": {"300 K": 7.6, "600 K": 23, "900 K": 41}, "doping_at_that_power_factor_per_cm3": {"300 K": 7e+19, "600 K": 3e+20, "900 K": 5e+20}, "seebeck_coefficient_at_that_power_factor_microvolt_per_K": {"300 K": -123, "600 K": -115, "900 K": -134}, "gap_of_these_bands_eV": 1.12}, "structure": {"cell": {"a": 6.291, "b": 7.149, "c": 6.822, "beta": 117.3}, "sites": [["Ag", "2m", 0.2184, 0, 0.4045], ["Pt", "1b", 0, 0.5, 0], ["Pt", "1h", 0.5, 0.5, 0.5], ["Pt", "2j", 0.5, 0.2549, 0], ["S", "2m", 0.2537, 0, 0.7862], ["S", "2n", 0.229, 0.5, 0.7966], ["S", "4o", 0.3003, 0.2805, 0.2249]], "relaxed_in": "r²SCAN", "starting_structure": "a guess, made by putting other elements into another crystal's structure, and relaxing or resizing it with learned potentials"}, "ground_state": {"method": "r²SCAN", "program": "dft", "energy_above_hull_meV_per_atom": 0, "magnetic_order": "none"}, "notes_on_the_results": {"notes": ["The bands are r²SCAN's, corrected by a fit to HSE06's own levels at 39 k-points. Near the edges the fit misses a point that is left out of it by about 8 meV, on average.", "The bands have a gap of 1.12 eV, against a gap of 0.49 eV in r²SCAN with spin–orbit coupling.", "Within 0.3 eV of their bottom, the conduction bands have minima at a point near k = (0.29, 0.5, 0.23) (2 valleys), at the zone-boundary point k = (0.5, 0, −0.5) (one valley, 0.03 eV higher) and at a point near k = (0.31, 0.5, 0.22) (2 valleys, 0.27 eV higher). Here k is in the reciprocal axes of the conventional cell. Valleys with a barrier of under 15 meV between them count as one.", "The undoped values hang on the gap, and the coefficient above all on the assumption that electrons and holes have the same relaxation time. At 600 K they hold only for a perfect crystal, since a real one's defects can outnumber so few carriers. At 600 K the coefficient can be tens of μV/K off, since the sums count no state over 18 kT from the Fermi level. At 300 K the gap is too wide for the sums to give them."]}, "run_times": {"this_property": ["r²SCAN+SOC single point with band energies, 8 runs (14 atoms, 72 k-points): from 20 s (bands at 18 k-points) to 69 s (bands at 77 k-points) on 16 vCPUs, summing to 5.2 min.", "Gaussian-process model of a hybrid's correction to the bands, 3 runs: 2 s each on 4 vCPUs (AMD EPYC), summing to 6 s.", "HSE06+SOC single point with band energies, 3 runs (14 atoms, 20 k-points, light settings): from 85 s (bands at 9 k-points) to 96 s (bands at 12 k-points) on 32 vCPUs (Intel Xeon), summing to 4.4 min.", "BoltzTraP2, band interpolation and Boltzmann transport (14 atoms, 11 bands, 348 irreducible k-points): 5 s on 4 vCPUs (AMD EPYC).", "BoltzTraP2, band interpolation and search for valleys (14 atoms, 11 bands, 348 irreducible k-points): 3 s on 4 vCPUs (AMD EPYC).", "Together these used 3.8 vCPU-hours."]}}